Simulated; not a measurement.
{"property": "how strain changes a point defect's energies", "host": "4H-SiC", "formula": "SiC", "defect": "B on a site of C paired with P on a site of C", "symbol": "B_C–P_C", "method": "Plane-wave PAW DFT, in a supercell of 400 sites with one k-point at Γ, Gaussian smearing of 0.01 eV and no symmetry, at 0 K and without vibrations, dispersion or spin–orbit coupling. Each charge starts from its own lowest site, structure and spin, which a search of many sites, rebonded shapes and random moves had found in r²SCAN and HSE06, without strain and with an older build. HSE06 relaxed the atoms to 0.005 eV/Å without strain, and to 0.01 at each strain of the series. DD-r²SCAN and r²SCAN each moved the atoms again, without strain. Each method has its own lattice and elastic constants, and its cutoff's middle is 390 eV in HSE06, 450 eV in DD-r²SCAN and 450 eV in r²SCAN. DD-r²SCAN is a dielectric-dependent global hybrid on r²SCAN, whose 15.1% of exact exchange is the inverse of r²SCAN's optical permittivity. G₀W₀ gives only the slope of the host's gap, on r²SCAN's orbitals and lattice and among 6×6×2 k-points. Each relaxed cell was searched for lower electronic states, with an open shell's net spin held. A strained one starts from the unstrained structure and magnetic order, so another form may come lower under strain. Dipoles come from the stress less the perfect supercell's, averaged over the defect's own symmetry. Charged formation energies have Kumagai and Oba's correction, with r²SCAN's static permittivity and its slope in the strain. Their dipoles take the band edge's own slope, in place of the program's estimated offset.", "known_error": "Against measurements, and as a share of their mean size, HSE06 missed the volumes of 12 dopants in Si, Ge, GaAs and diamond by 20% on average, the pressure shifts of 16 levels in Si, Ge, GaAs and InP by 19%, and the traceless dipoles of 6 defects in Si and diamond by 26%, with every clear sign right. Most of those levels' shifts are largely the band's own. No other host was checked, and so no oxide or nitride.", "definitions": "Strain and stress are positive in tension. The conventional cell's a lies along x and its b in the plane of x and y, and tensors are listed as xx, yy, zz, yz, xz and xy. The elastic dipole is minus the formation energy's slope in the strain, with the atoms' chemical potentials fixed. The relaxation volume is that energy's slope in the pressure, where 1 Å³ is 6.24 meV/GPa. It's the crystal's change of volume at a fixed number of sites. An atom's listed neighbours are only its nearest, and may leave out bonds that are over about a tenth longer. A charged defect's values depend on where its electrons go, and have the Fermi level tied to the valence band's top unless they name the conduction band. Where a strain splits either edge, dipoles and slopes take its mean, while the series takes the highest valence state and the lowest conduction one. Under biaxial strain the crystal is a film on the named plane with a free face, and under uniaxial stress a bar along the named direction with free sides, both by linear elasticity. Slopes are for the printed orientation under each equivalent plane or direction. The series takes at each sign the one that lowers the energy most, as if the defect could turn. Each charge is oriented and turned by itself, so the difference of two charges' printed slopes needn't be a level's. The values hold only for the printed form and its copies under the host's symmetry. Any form on an unlike site or along an unlike bond (basal instead of along c, or the reverse) wasn't strained, though it can lie close in energy and have slopes of the other sign.", "notes": [], "host_crystal": {"space_group": "P6_3mc", "a_b_c_Å": {"HSE06": [3.073, 3.073, 10.056], "DD-r²SCAN": [3.069, 3.069, 10.048], "r²SCAN": [3.078, 3.078, 10.077]}, "volume_per_atom_Å3": {"HSE06": 10.28, "DD-r²SCAN": 10.25, "r²SCAN": 10.33}, "bulk_modulus_GPa": {"HSE06": 233, "DD-r²SCAN": 235, "r²SCAN": 227}, "elastic_constants_in_HSE06_GPa": {"C11": 528, "C12": 115, "C13": 58, "C33": 577, "C44": 171, "C66": 207}, "band_gap_eV": {"HSE06": 3.15, "DD-r²SCAN": 3.51, "r²SCAN": 2.61}, "gap_under_pressure_meV_per_GPa": {"HSE06": 2.4, "DD-r²SCAN": 3.0, "r²SCAN": 2.2, "G₀W₀": 4.4}, "dipole_to_add_per_unit_charge_for_the_conduction_band_in_HSE06_eV": [-2.6, -2.6, 6.7, 0.0, 0.0, 0.0]}, "states": [{"charge": 1, "net_spin_μB": 1, "structure_in_HSE06": {"point_group_within_0.04_Å": "1", "in_words": "One B has 4 Si at 1.93 to 2.00 Å, and lies on a site of C, which in the perfect crystal has 4 neighbours at a mean 1.88 Å. One P has 4 Si at 2.15 to 2.17 Å, and lies on a site of C, which in the perfect crystal has 4 neighbours at a mean 1.88 Å. The host's other largest moves are Si by 0.33 Å. The largest moments, in μB, are 0.24 on B and 0.12 on Si.", "nearest_atoms_Å": ["B 0.78 1.29 -0.01", "P -0.78 -1.29 0.01", "Si -0.88 0.72 0.80", "Si 2.34 0.40 0.70", "Si 0.73 1.33 -1.94", "Si 0.70 3.17 0.71", "Si 0.95 -2.34 0.75", "Si -0.80 -1.33 -2.15", "Si -2.54 -2.33 0.74"]}, "Bader_charges_and_volumes_in_HSE06": "B -2.49 e and 16.5 Å³; P -2.04 e and 21.2 Å³; the perfect host's C -2.87 e and 16.3 Å³; the perfect host's Si +2.87 e and 4.3 Å³", "elastic_dipole_eV": {"HSE06": [25.8, 18.6, 24.3, -0.3, 0.0, -5.1], "DD-r²SCAN": [26.3, 19.0, 24.7, -0.3, 0.0, -5.2], "r²SCAN": [25.9, 18.8, 24.0, -0.4, 0.0, -4.7]}, "relaxation_volume_Å3": {"HSE06": 15.8, "DD-r²SCAN": 15.9, "r²SCAN": 16.2}, "relaxation_volume_with_the_Fermi_level_at_the_conduction_band_Å3": {"HSE06": 16.2, "DD-r²SCAN": 16.4, "r²SCAN": 16.5}, "slopes_of_the_formation_energy": {"meV_per_%_of_biaxial_strain": {"(0 0 1)": {"HSE06": -396, "DD-r²SCAN": -408, "r²SCAN": -404}}, "meV_per_%_of_strain_under_uniaxial_stress": {"[1 0 0]": {"HSE06": -200, "DD-r²SCAN": -206, "r²SCAN": -204}, "[1 1 0]": {"HSE06": -82, "DD-r²SCAN": -87, "r²SCAN": -91}, "[0 1 0]": {"HSE06": -188, "DD-r²SCAN": -195, "r²SCAN": -189}}}}, {"charge": 0, "net_spin_μB": 0, "structure_in_HSE06": {"point_group_within_0.1_Å": "m", "in_words": "One P has 4 Si at 2.14 to 2.15 Å, and lies on a site of C, which in the perfect crystal has 4 neighbours at a mean 1.88 Å. One B has 4 Si at 1.89 to 1.91 Å, and lies on a site of C, which in the perfect crystal has 4 neighbours at a mean 1.88 Å.", "nearest_atoms_Å": ["P 0.00 -0.89 -1.28", "B 0.00 0.89 1.28", "Si 0.00 1.14 -0.58", "Si -1.57 -0.02 1.88", "Si 0.00 2.69 1.90", "Si 1.57 -0.02 1.88", "Si -1.74 -1.90 -0.56", "Si 0.00 -0.91 -3.43", "Si 1.74 -1.90 -0.56"]}, "Bader_charges_and_volumes_in_HSE06": "P -2.12 e and 21.2 Å³; B -2.86 e and 17.0 Å³", "elastic_dipole_eV": {"HSE06": [24.6, 24.2, 23.5, -0.5, 0.0, 0.0], "DD-r²SCAN": [25.1, 24.6, 23.9, -0.5, 0.0, 0.0], "r²SCAN": [24.4, 24.0, 23.3, -0.5, 0.0, 0.0]}, "relaxation_volume_Å3": {"HSE06": 16.6, "DD-r²SCAN": 16.7, "r²SCAN": 16.9}, "slopes_of_the_formation_energy": {"meV_per_%_of_biaxial_strain": {"(0 0 1)": {"HSE06": -441, "DD-r²SCAN": -453, "r²SCAN": -442}}, "meV_per_%_of_strain_under_uniaxial_stress": {"[1 0 0]": {"HSE06": -177, "DD-r²SCAN": -183, "r²SCAN": -180}, "[1 1 0], [0 1 0]": {"HSE06": -173, "DD-r²SCAN": -180, "r²SCAN": -176}}}}], "levels": [{"transition": "(+1/0)", "notes": ["These charges' lowest forms are different centres, on unlike sites, along unlike axes or with their parts exchanged. So this level and its shifts hold only if the defect can move from one to the other."], "above_the_valence_band_eV": {"HSE06": 0.51, "DD-r²SCAN": 0.66, "r²SCAN": 0.24}, "growth_of_its_distance_from_the_valence_band_meV_per_GPa": {"HSE06": 5, "DD-r²SCAN": 5, "r²SCAN": 4}, "growth_of_its_distance_from_the_conduction_band_meV_per_GPa": {"HSE06": -3, "DD-r²SCAN": -2, "r²SCAN": -2}}], "agreement_of_the_methods": "Each of the defect's volumes and slopes has 3 methods. Of the 11 that aren't close to zero, they agree on every sign, and their range is a median 3% of the largest size. They agree on the order of the charges' volumes.", "series_in_HSE06": {"hydrostatic_pressure": {"volume_change_%": [-1.5, 0.0, 1.5], "pressure_GPa": [3.6, 0.0, -3.38], "band_gap_eV": [3.154, 3.146, 3.137], "charge_+1": {"change_in_formation_energy_meV": [347, 0, -340], "the_same_at_the_conduction_band_meV": [355, 0, -349], "mean_distance_from_B_to_its_4_nearest_Si_Å": [1.939, 1.95, 1.96], "mean_distance_from_P_to_its_4_nearest_Si_Å": [2.154, 2.163, 2.172]}, "charge_0": {"change_in_formation_energy_meV": [365, 0, -357], "mean_distance_from_P_to_its_4_nearest_Si_Å": [2.136, 2.145, 2.155], "mean_distance_from_B_to_its_4_nearest_Si_Å": [1.894, 1.904, 1.914]}, "(+1/0)_between_different_centres_above_the_valence_band_eV": [0.53, 0.512, 0.495]}, "biaxial_strain_on_(0 0 1)": {"strain_%": [-2.0, -1.0, 0.0, 1.0, 2.0], "stress_GPa": [-13.71, -6.58, 0.0, 6.06, 11.62], "volume_change_per_unit_strain": 1.8, "band_gap_eV": [2.986, 3.073, 3.146, 3.145, 3.042], "rise_of_the_valence_top_beyond_its_mean_slope_meV": [14, 3, 0, 62, 158], "charge_+1": {"change_in_formation_energy_meV": [810, 401, 0, -332, -628], "the_same_at_the_conduction_band_meV": [650, 328, 0, -333, -732], "mean_distance_from_B_to_its_4_nearest_Si_Å": [1.926, 1.938, 1.95, 1.961, 1.974], "mean_distance_from_P_to_its_4_nearest_Si_Å": [2.142, 2.152, 2.163, 2.173, 2.184]}, "charge_0": {"change_in_formation_energy_meV": [904, 447, 0, -435, -858], "mean_distance_from_P_to_its_4_nearest_Si_Å": [2.123, 2.134, 2.145, 2.157, 2.169], "mean_distance_from_B_to_its_4_nearest_Si_Å": [1.879, 1.891, 1.904, 1.917, 1.93]}, "(+1/0)_between_different_centres_above_the_valence_band_eV": [0.607, 0.558, 0.512, 0.41, 0.282]}, "uniaxial_stress_along_[1 0 0]_unless_another_is_named": {"strain_%": [-1.0, 0.0, 1.0], "stress_GPa": [-5.12, 0.0, 4.87], "volume_change_per_unit_strain": 0.71, "band_gap_eV": [3.04, 3.146, 3.068], "rise_of_the_valence_top_beyond_its_mean_slope_meV": [55, 0, 50], "charge_+1": {"direction": ["[1 1 0]", null, "[1 0 0]"], "change_in_formation_energy_meV": [131, 0, -152], "the_same_at_the_conduction_band_meV": [25, 0, -230], "mean_distance_from_B_to_its_4_nearest_Si_Å": [1.946, 1.95, 1.954], "mean_distance_from_P_to_its_4_nearest_Si_Å": [2.159, 2.163, 2.167]}, "charge_0": {"direction": ["[1 1 0]", null, "[1 0 0]"], "change_in_formation_energy_meV": [173, 0, -177], "mean_distance_from_P_to_its_4_nearest_Si_Å": [2.141, 2.145, 2.15], "mean_distance_from_B_to_its_4_nearest_Si_Å": [1.899, 1.904, 1.909]}, "(+1/0)_between_different_centres_above_the_valence_band_eV": [0.555, 0.512, 0.487]}}, "run_times": ["HSE06 relaxation and search for lower states of the perfect supercell, in the DFT code (400 atoms): 36 s on one H200.", "HSE06 relaxation and search for lower states, in the DFT code, 2 runs (400 atoms): 34 s each on one H100.", "HSE06 relaxations and searches for lower states under strain of the perfect supercell, in the DFT code, 3 runs (400 atoms): 63 to 113 s each on one H200.", "HSE06 relaxations and searches for lower states under strain of the perfect supercell, in the DFT code (400 atoms): 61 s on one H100.", "HSE06 relaxations and searches for lower states under strain, in the DFT code, 2 runs (400 atoms): 206 to 212 s each on one H100.", "DD-r²SCAN relaxation and search for lower states of the perfect supercell, in the DFT code (400 atoms): 45 s on one H100.", "DD-r²SCAN relaxation and search for lower states, in the DFT code, 2 runs (400 atoms): 45 to 71 s each on one H100.", "r²SCAN relaxation and search for lower states of the perfect supercell, in the DFT code (400 atoms): 122 s on 16 vCPUs (AMD EPYC).", "r²SCAN relaxation and search for lower states, in the DFT code, 2 runs (400 atoms): 105 to 306 s each on 16 vCPUs (AMD EPYC, Intel Xeon)."]}